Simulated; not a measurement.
{"property": "local vibrational modes of a defect", "host": "hafnon, HfSiO₄", "formula": "HfSiO4", "defect": "B on a site of Si paired with F on a site of O", "symbol": "B_Si–F_O", "charge": "0", "space_group_of_the_host": "I4_1/amd", "series": ["Local modes of B on a site of Si paired with another defect, in hafnon, HfSiO₄", "Local modes of B_Si–F_O in hafnon, HfSiO₄, by charge", "Local modes of B_Si–F_O(0) across hosts"], "method": "Every value is calculated by DFT, and not measured, in the plane-wave PAW program VASP 6.6.1, and is in the meta-GGA r²SCAN unless it's under another method's name. The cell has 96 sites, on the lattice of r²SCAN in our DFT code, with one mean-value k-point, a cutoff of 500 eV and the PAW files B_GW, F_GW_new, Hf_sv_GW, O_GW_new and Si. Each run began with a rough one in PBEsol. The form and spin that it starts from were the lowest at this charge in HSE06, in a search of many sites, shapes and spins in our DFT code, on an earlier build, in which this charge is stable for some Fermi levels. That leaves out states whose carrier spreads into the host's bands. Such a search misses a lower form in about 4% of cases. r²SCAN relaxed that start, and moved each light atom (B#1 and F#2) by ±0.02 Å along three axes. The other force constants began as the perfect supercell's in r²SCAN, with guessed springs for new bonds. Those that a local mode needs were then calculated, by further moves along it, until at least 95% of it lay along calculated moves. That analysis is by our own code. To compare methods, the screened hybrid HSE06 and the GGAs PBEsol and RPBE were each set to relax the defect in that cell, and to move it there along the highest of those modes, up to three (only the highest of a degenerate set), allowing for a small change in their shape. All keep that one lattice. Each method's own would change its values. There is no dispersion term, spin–orbit coupling, temperature or zero-point expansion of the lattice.", "lab_check": "For modes of heavier atoms, r²SCAN passed a check against 45 measured lines in semiconductors, with none in an oxide. It found no mode for one. Its harmonic values of the rest were 2.0% off on average and 9% at worst, and its changes between defects in one host were 8% off, with the right sign in 269 of the 270 that were over 3%. HSE06 was about 2% off, and PBEsol and RPBE 3 to 4% too low. Over both H and heavier atoms, 45 isotope shifts were 4.6% off. Most of the measured lines were read in abstracts, reviews and tables, and no mode in a gap of the host's bands was among them.", "known_error": "In 95 defects in oxides, nitrides and other crystals with wide gaps, a cell of about twice this size changed local modes by 0.5% on average and 2.6% at most, but for one that relaxed otherwise. A 2×2×2 k-mesh changed those of about 120 defects by 0.2% on average and 3% at most. Harder PAW files at 950 eV changed 115 defects' modes by 0.5% on average and 7% at most. Moving every atom changed three defects' by at most 0.2%. A mode near a band's edge can count as local in one cell and not in another, and one can be missed if it's weakly localised, above all in a gap, or if it lies mostly on a displaced neighbour. Under 1,000 cm⁻¹ HSE06's values, which come from its forces, are now and then rough. ", "definitions": "A local mode here lies outside the perfect crystal's phonon bands (over 1% above their top, or in a gap and 2.5% clear of them), and has at least 30% of its kinetic energy on the light atoms and their neighbours. The defect's other atoms may have modes of their own, which are given apart, and only where they were calculated and lie over 2% above the bands. The point group is that of the atoms within about 3 Å of the defect, to 0.05 Å. Modes that it makes degenerate are given as one, at their mean, since the cell's shape and its k-points can split them, and can lower the point group too. Wavenumbers are harmonic unless they're called anharmonic, and are for each element's commonest isotope. Whether a mode shows in infrared absorption or Raman scattering isn't calculated. A light atom's force constants and own wavenumbers are with every other atom held, along its three principal axes, and aren't lines of a spectrum. Its quartiles are those of the wavenumbers among which its kinetic energy along that axis is shared once all atoms move. Inside the host's bands these are rough, since they rest mostly on the perfect crystal's force constants, and are no sharp lines. A small v is a vacancy.", "structure_in_r²SCAN": {"shape": "One B lies 0.51 Å from a 4-fold site of Si, with 3 O at 1.39 to 1.40 Å. One F lies on a 3-fold site of O, with 2 Hf at 2.08 to 2.21 Å, 1 B at 2.26 Å and 2 O at 2.39 to 2.45 Å. Those two atoms are 2.26 Å apart.", "point_group": "Cs", "atoms_Å": {"B#1": "0.000 0.000 0.000", "F#2": "0.002 -1.755 1.419", "O#3": "0.000 0.690 1.211", "O#4": "1.135 -0.293 -0.757", "O#5": "-1.135 -0.292 -0.757", "Hf#6": "0.000 -3.804 1.785", "Hf#7": "0.000 -0.461 3.209", "O#8": "0.000 -2.528 3.678"}, "largest_force_left_eV/Å": 0.005}, "electrons_in_r²SCAN": {"net_spin_μB": 0, "least_gap_within_one_spin_at_the_k_point_eV": 5.83, "energies_of_other_net_spins_above_it_unrelaxed_eV": {"2 μB": 5.86}}, "top_of_the_host's_phonon_bands_in_r²SCAN": "1117 cm⁻¹, from the force constants of a perfect cell of 180 sites. Those lack the long-range field of the longest longitudinal optical waves, which may lie higher, or in a gap. Without that field a gap among the optical bands can also close, and a mode in it then isn't listed.", "local_modes": [{"r²SCAN_wavenumber_cm⁻¹": 1215, "degeneracy": 1, "lies": "9% above the host's phonon bands", "shares_of_its_kinetic_energy": {"B#1": 0.67, "O#3": 0.12, "O#4": 0.06, "O#5": 0.06}, "moves_for_a_longest_of_1": {"B#1": "0.00 -0.43 -0.90", "O#3": "0.00 0.17 0.30", "O#4": "-0.18 0.06 0.14", "O#5": "0.18 0.06 0.14", "O#8": "0.00 0.05 -0.02"}, "changes_of_bonds_with_those_moves": {"B#1–O#3": 1.34, "B#1–O#4": -0.82, "B#1–O#5": -0.82, "B#1–F#2": 0.23, "F#2–O#3": 0.14}, "direction_of_B#1's_move": "25° from the c axis", "isotopes_in_r²SCAN": [{"change": "¹⁰B in place of ¹¹B at B#1", "wavenumber_cm⁻¹": 1256, "shift_cm⁻¹": 41.0}, {"change": "¹⁸O in place of ¹⁶O at O#3", "wavenumber_cm⁻¹": 1208, "shift_cm⁻¹": -7.4}], "by_method_cm⁻¹": {"r²SCAN": 1215, "HSE06": 1236, "PBEsol": 1200, "RPBE": 1208}, "methods'_range_as_%_of_their_mean": 2.9}, {"r²SCAN_wavenumber_cm⁻¹": 1137, "degeneracy": 1, "lies": "2% above the host's phonon bands, but so near them that the longest longitudinal optical waves, which the cell lacks, may reach it", "shares_of_its_kinetic_energy": {"B#1": 0.48, "O#5": 0.11, "O#4": 0.11}, "moves_for_a_longest_of_1": {"B#1": "1.00 0.00 0.00", "O#3": "-0.07 0.00 0.00", "O#4": "-0.36 0.06 0.14", "O#5": "-0.36 -0.06 -0.14"}, "changes_of_bonds_with_those_moves": {"B#1–O#4": -1.19, "B#1–O#5": 1.2}, "direction_of_B#1's_move": "90° from the c axis", "isotopes_in_r²SCAN": [{"change": "¹⁰B in place of ¹¹B at B#1", "wavenumber_cm⁻¹": 1167, "shift_cm⁻¹": 30.3}], "by_method_cm⁻¹": {"r²SCAN": 1137, "HSE06": 1156, "PBEsol": 1127, "RPBE": 1134}, "methods'_range_as_%_of_their_mean": 2.6}, {"r²SCAN_wavenumber_cm⁻¹": 723, "degeneracy": 1, "lies": "in the gap between the host's phonon bands, from 681 to 877 cm⁻¹", "shares_of_its_kinetic_energy": {"B#1": 0.44, "O#3": 0.2, "O#4": 0.09, "O#5": 0.09, "F#2": 0.04}, "moves_for_a_longest_of_1": {"B#1": "0.00 -0.78 0.62", "F#2": "0.00 -0.22 0.10", "O#3": "0.00 0.55 0.02", "O#4": "-0.25 0.17 -0.23", "O#5": "0.25 0.17 -0.23"}, "changes_of_bonds_with_those_moves": {"B#1–O#3": 0.13, "F#2–Hf#6": -0.25, "B#1–F#2": -0.77, "F#2–O#8": -0.2, "F#2–O#3": 0.77}, "direction_of_B#1's_move": "52° from the c axis", "isotopes_in_r²SCAN": [{"change": "¹⁰B in place of ¹¹B at B#1", "wavenumber_cm⁻¹": 740, "shift_cm⁻¹": 17.2}, {"change": "¹⁸O in place of ¹⁶O at O#3", "wavenumber_cm⁻¹": 715, "shift_cm⁻¹": -7.7}], "by_method_cm⁻¹": {"r²SCAN": 723, "HSE06": 728, "PBEsol": 692, "RPBE": 700}, "methods'_range_as_%_of_their_mean": 5.1}], "light_atoms_in_r²SCAN": [{"atom": "B#1", "neighbours_Å": {"O#3": 1.394, "O#4": 1.396, "O#5": 1.396}, "principal_axes": [{"axis": "0.00 -0.42 -0.91", "force_constant_eV/Å²": 46.5, "own_wavenumber_cm⁻¹": 1072, "quartiles_cm⁻¹": [930, 1220, 1220]}, {"axis": "-1.00 0.00 0.00", "force_constant_eV/Å²": 37.4, "own_wavenumber_cm⁻¹": 961, "quartiles_cm⁻¹": [580, 1080, 1140]}, {"axis": "0.00 -0.91 0.42", "force_constant_eV/Å²": 14.9, "own_wavenumber_cm⁻¹": 606, "quartiles_cm⁻¹": [440, 680, 720]}]}, {"atom": "F#2", "neighbours_Å": {"Hf#6": 2.081, "Hf#7": 2.209, "B#1": 2.257, "O#8": 2.387, "O#3": 2.454}, "principal_axes": [{"axis": "0.00 -0.95 0.30", "force_constant_eV/Å²": 15.3, "own_wavenumber_cm⁻¹": 468, "quartiles_cm⁻¹": [410, 440, 510]}, {"axis": "-0.01 0.30 0.95", "force_constant_eV/Å²": 8.55, "own_wavenumber_cm⁻¹": 350, "quartiles_cm⁻¹": [310, 330, 360]}, {"axis": "1.00 0.01 0.00", "force_constant_eV/Å²": 2.74, "own_wavenumber_cm⁻¹": 198, "quartiles_cm⁻¹": [160, 170, 210]}]}], "bonds_by_method_Å": {"mean from B#1 to O#3, O#4 and O#5": {"r²SCAN": 1.395, "HSE06": 1.392, "PBEsol": 1.4, "RPBE": 1.4}, "F#2–Hf#6": {"r²SCAN": 2.081, "HSE06": 2.078, "PBEsol": 2.087, "RPBE": 2.093}}, "host_crystal": {"primitive_cell_Å": ["3.2906 3.2906 2.9854", "-3.2906 -3.2906 2.9854", "3.2906 -3.2906 -2.9854"], "supercell_matrices": {"96 sites": [[-2, 0, 0], [0, 0, -2], [-2, -2, -2]]}}, "run_times": ["r²SCAN relaxation, force constants and local modes, in VASP, in the small cell (96 atoms): 4,928 s on 16 vCPUs (AMD EPYC).", "HSE06 relaxation and displacements, in VASP, in the small cell (96 atoms): 4,553 s on 32 vCPUs (Intel Xeon).", "PBEsol relaxation and displacements, in VASP, in the small cell (96 atoms): 932 s on 16 vCPUs (AMD EPYC).", "RPBE relaxation and displacements, in VASP, in the small cell (96 atoms): 1,449 s on 16 vCPUs (AMD EPYC).", "r²SCAN single point at another spin, in VASP, in the small cell (96 atoms): 312 s on 16 vCPUs (AMD EPYC)."]}